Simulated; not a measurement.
{"series": "The (11-20) films of Ni2Al3 (D513)", "what_changes": "the thickness", "about": "These values are gathered from the members' own records, and the series may have further members that aren't given here. A pair of members is compared in the methods that have both. The methods disagree on it if two put it in opposite orders, each by more than any stated margin, and it's otherwise too close to tell if one is within that margin. Signs are counted likewise. A percentage is null where the mean size is within the margin. Agreement between methods doesn't show that they're right.", "quantities": [{"quantity": "the ballistic conductance per area along [0001], in 1/(fΩ m²)", "methods_and_checks": ["Plane-wave DFT in VASP, for perfect, free-standing cuts through the crystal, relaxed in r²SCAN in their shortest repeat, and scaled to each other method's lattice. Sizes are nominal. The ballistic conductance counts the open channels at 300 K, and isn't a resistivity. It hasn't been checked against measurements."], "members": [{"member": "0.20 nm, of Al3Ni2", "r²SCAN": 1.35, "PBEsol": 1.46, "RPBE": 1.32}, {"member": "0.40 nm, of Al6Ni4", "r²SCAN": 1.02, "PBEsol": 1.13, "RPBE": 1.05}, {"member": "0.80 nm, of Al12Ni8", "r²SCAN": 0.632, "PBEsol": 0.642, "RPBE": 0.613}, {"member": "1.00 nm, of Al15Ni10", "r²SCAN": 0.544, "PBEsol": 0.575, "RPBE": 0.537}, {"member": "1.20 nm, of Al18Ni12", "r²SCAN": 0.552, "PBEsol": 0.588, "RPBE": 0.56}, {"member": "1.40 nm, of Al21Ni14", "r²SCAN": 0.564, "PBEsol": 0.575, "RPBE": 0.556}], "agreement": {"margin": 0.01, "all methods": {"on_each_member's_sign": {"agree": 6, "disagree": 0}, "on_each_pair's_order": {"agree": 12, "disagree": 1, "too_close_to_tell": 2}}, "PBEsol against r²SCAN": {"on_each_member's_sign": {"agree": 6, "disagree": 0}, "on_each_pair's_order": {"agree": 12, "disagree": 1, "too_close_to_tell": 2}, "mean_difference": 0.0513, "mean_absolute_difference_as_percent_of_the_mean_size": 6.6, "mean_absolute_difference_in_changes_between_members_as_percent_of_their_mean_size": 14.6}, "RPBE against r²SCAN": {"on_each_member's_sign": {"agree": 6, "disagree": 0}, "on_each_pair's_order": {"agree": 13, "disagree": 0, "too_close_to_tell": 2}, "mean_difference": -0.00433, "mean_absolute_difference_as_percent_of_the_mean_size": 2.2, "mean_absolute_difference_in_changes_between_members_as_percent_of_their_mean_size": 6.9}}}, {"quantity": "the ballistic conductance per area along [1-100], in 1/(fΩ m²)", "methods_and_checks": ["Plane-wave DFT in VASP, for perfect, free-standing cuts through the crystal, relaxed in r²SCAN in their shortest repeat, and scaled to each other method's lattice. Sizes are nominal. The ballistic conductance counts the open channels at 300 K, and isn't a resistivity. It hasn't been checked against measurements."], "members": [{"member": "0.20 nm, of Al3Ni2", "r²SCAN": 1.2, "PBEsol": 1.21, "RPBE": 1.14}, {"member": "0.40 nm, of Al6Ni4", "r²SCAN": 1.1, "PBEsol": 1.18, "RPBE": 1.11}, {"member": "0.80 nm, of Al12Ni8", "r²SCAN": 0.687, "PBEsol": 0.693, "RPBE": 0.662}, {"member": "1.00 nm, of Al15Ni10", "r²SCAN": 0.577, "PBEsol": 0.6, "RPBE": 0.56}, {"member": "1.20 nm, of Al18Ni12", "r²SCAN": 0.523, "PBEsol": 0.57, "RPBE": 0.532}, {"member": "1.40 nm, of Al21Ni14", "r²SCAN": 0.584, "PBEsol": 0.607, "RPBE": 0.579}], "agreement": {"margin": 0.02, "all methods": {"on_each_member's_sign": {"agree": 6, "disagree": 0}, "on_each_pair's_order": {"agree": 14, "disagree": 0, "too_close_to_tell": 1}}, "PBEsol against r²SCAN": {"on_each_member's_sign": {"agree": 6, "disagree": 0}, "on_each_pair's_order": {"agree": 14, "disagree": 0, "too_close_to_tell": 1}, "mean_difference": 0.0315, "mean_absolute_difference_as_percent_of_the_mean_size": 4.0, "mean_absolute_difference_in_changes_between_members_as_percent_of_their_mean_size": 9.5}, "RPBE against r²SCAN": {"on_each_member's_sign": {"agree": 6, "disagree": 0}, "on_each_pair's_order": {"agree": 14, "disagree": 0, "too_close_to_tell": 1}, "mean_difference": -0.0147, "mean_absolute_difference_as_percent_of_the_mean_size": 2.7, "mean_absolute_difference_in_changes_between_members_as_percent_of_their_mean_size": 9.2}}}, {"quantity": "the excess energy over the bulk and any surplus element, for the nominal surface, as a mean of both faces, in J/m²", "methods_and_checks": ["Plane-wave DFT in VASP, for perfect, free-standing cuts through the crystal, relaxed in r²SCAN in their shortest repeat, and scaled to each other method's lattice. Sizes are nominal. The ballistic conductance counts the open channels at 300 K, and isn't a resistivity. It hasn't been checked against measurements."], "members": [{"member": "0.20 nm, of Al3Ni2", "r²SCAN": 1.8, "PBEsol": 1.8, "RPBE": 1.44}, {"member": "0.40 nm, of Al6Ni4", "r²SCAN": 1.88, "PBEsol": 1.88, "RPBE": 1.52}, {"member": "0.80 nm, of Al12Ni8", "r²SCAN": 1.87, "PBEsol": 1.87, "RPBE": 1.51}, {"member": "1.00 nm, of Al15Ni10", "r²SCAN": 1.87, "PBEsol": 1.88, "RPBE": 1.52}, {"member": "1.20 nm, of Al18Ni12", "r²SCAN": 1.88, "PBEsol": 1.88, "RPBE": 1.52}, {"member": "1.40 nm, of Al21Ni14", "r²SCAN": 1.88, "PBEsol": 1.89, "RPBE": 1.53}], "agreement": {"margin": 0.03, "all methods": {"on_each_member's_sign": {"agree": 6, "disagree": 0}, "on_each_pair's_order": {"agree": 5, "disagree": 0, "too_close_to_tell": 10}}, "PBEsol against r²SCAN": {"on_each_member's_sign": {"agree": 6, "disagree": 0}, "on_each_pair's_order": {"agree": 5, "disagree": 0, "too_close_to_tell": 10}, "mean_difference": 0.00333, "mean_absolute_difference_as_percent_of_the_mean_size": 0.2, "mean_absolute_difference_in_changes_between_members_as_percent_of_their_mean_size": null}, "RPBE against r²SCAN": {"on_each_member's_sign": {"agree": 6, "disagree": 0}, "on_each_pair's_order": {"agree": 5, "disagree": 0, "too_close_to_tell": 10}, "mean_difference": -0.357, "mean_absolute_difference_as_percent_of_the_mean_size": 19.1, "mean_absolute_difference_in_changes_between_members_as_percent_of_their_mean_size": null}}}]}